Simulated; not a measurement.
{"material": "C2/m TaAs₂(20-1) on I-42d CdSiAs₂(110)", "family": "metals on semiconductors and insulators", "design": {"substrate": "CdSiAs2", "film": "TaAs2", "fit": 1}, "method": "One abrupt interface between two stoichiometric slabs in vacuum, at 0 K, with the film strained to the substrate. Indices are on the axes of each space group's standard setting. Each crystal was relaxed beforehand in r²SCAN+rVV10 in VASP. The learned potential PET-MAD ranked its faces and endings, and with D3 chose the arrangement, and but for magnetic metals and some other magnets set the film's thinning and inner displacements and each slab's far face, which DFT holds as they are. r²SCAN+rVV10 in our DFT code (PAW, 480 eV, dipole correction) relaxed up to 6 Å on each side of the interface, and the same atoms of each slab alone, for up to three pairs of endings. The values are those of the pair with the highest work of separation less the cost of its two cuts, which is the potential's less what the bare slabs gain in DFT. Band edges are those of the unstrained bulk crystals in HSE06, plus any spin–orbit shift from r²SCAN in VASP, lined up by the atoms' potentials in each slab's middle, and followed to the interface along any field there.", "check_against_measurements": {"summary": "The barriers were compared with published measurements on 249 pairs, whatever face was measured and with a pair's two barriers related by its measured gap, and were 0.45 eV off for electrons and 0.53 for holes (root mean square), with the largest misses on wide gaps. Their differences between two substrates under one metal beat predicting none, though for electrons only narrowly without the gaps of over 5 eV, but those between two metals on one substrate didn't: they were 0.44 eV off against 0.38, though 70% of those measured at 0.2 eV or more had the right sign. The works were compared with those of 62 pairs, mostly from liquid drops on ceramics or glass and then raised by 28% (the median by which the solid metals' calculated surface energies exceed their liquids' measured surface tensions), and were 0.76 J/m² too high on average, most of all on nitrides, SiC and diamond, and their differences were worse than predicting none (1.04 against 0.54 J/m²). The dipole is unchecked. Where two metals' barriers were calculated to differ by 0.65 eV or more, the measured difference was typically a third of that, so a ranking of metals is the calculation's, and may not hold in real contacts. The 25 electron barriers that were calculated at 0.6 eV or less, with 1.5 eV or more for holes, were 0.5 eV too low on average. About a fifth of the library was added after this comparison: most of its magnets, ordered alloys and semimetals, every crystal of over 24 atoms, and those with Pr, Nd or a noble gas. Eleven electron barriers with those metals, seven of them Cr's, were then 0.77 eV off, or 0.43 without Cr on BN, which was 2.2 eV too low. Three more were stopped unfinished.", "properties": {"electron barrier": {"bar": "missed, with an error in a change of substrate of 0.63 eV, against a bar of 0.40 and 1.31 for predicting no change", "least_change_taken_as_resolved": "0.65 eV"}, "hole barrier": {"bar": "missed, with an error in a change of substrate of 0.80 eV, against a bar of 0.40 and 1.71 for predicting no change", "least_change_taken_as_resolved": "0.8 eV"}}, "failed": {"a barrier's change between two metals on one substrate": "an error of 0.44 eV, against a bar of 0.40 and 0.38 for predicting no change", "work of separation": "an error in a change of 1.04 J/m², against a bar of 0.45 and 0.54 for predicting no change"}}, "known_limit": "Against measurements of liquid metals on crystals with a gap, this method's works of separation did worse than predicting no change. They are those of ideal, clean faces, and can be many times the measured ones, above all on diamond, SiC and nitrides. Our DFT code often warns that a k-mesh, which is shifted off Γ, lacks the crystal's symmetry. For 107 bulk crystals with that warning, the HSE06 gaps were within 0.1 eV of VASP's. Its effect on the slabs is untested.", "warnings": ["Nothing tests how far the two crystals would react in time, or whether this interface could be grown. Other faces, endings or oxygen contents can give very different values."], "caution": "Some of these results are doubtful; see the notes after them.", "substrate": {"formula": "CdSiAs2", "space_group": "I-42d", "lattice_lengths_A": [5.9, 5.9, 10.918], "face": "(110)", "cells_in_the_ending": 1, "outer_planes_before_relaxing": "CdSiAs, As at 0.3 Å, CdSiAs at 2.2 Å, As at 2.4 Å", "on_the_relaxed_bare_face": "each element's outermost atom lies at a depth of 0.0 Å for As, 0.9 Å for Cd and 1.0 Å for Si", "hse06_gap_eV": 1.45, "r2scan_rvv10_gap_without_spin_orbit_coupling_eV": 1.13, "spin_orbit_coupling_included": true, "bare_ionisation_energy_eV": 5.32, "bare_electron_affinity_eV": 3.86}, "film": {"formula": "TaAs2", "space_group": "C2/m", "lattice_lengths_A": [9.348, 3.406, 7.78], "face": "(20-1)", "cells_in_the_ending": 1, "outer_planes_before_relaxing": "As₂, Ta at 0.8 Å, Ta at 1.9 Å, As₂ at 2.6 Å", "on_the_relaxed_bare_face": "each element's outermost atom lies at a depth of 0.0 Å for As and 0.8 Å for Ta", "note": "The lattice lengths are the unstrained crystal's, and the bare levels the strained film's.", "bare_work_function_eV": 5.3}, "fit": "2 cells of TaAs₂(20-1) on 1 of CdSiAs₂(110), with [112] along [1-11], in 45.5 Å² and 80 atoms; the film is strained by +1.0% and −2.6% in the plane and +0.5% along its normal", "values": {"electron_barrier_eV": 0.69, "hole_barrier_eV": 0.77, "work_of_separation_J_per_m2": 1.24, "shortest_distance_across_A": 2.51, "interface_dipole_eV": 0.76}, "standard_errors": {}, "definitions": {"electron_barrier_eV": "The substrate's conduction edge less the Fermi level.", "hole_barrier_eV": "The Fermi level less the substrate's valence edge.", "work_of_separation_J_per_m2": "The energy to part the interface into two relaxed slabs, with the film still strained.", "shortest_distance_across_A": "The shortest distance between an atom of the substrate and one of the film.", "interface_dipole_eV": "How far joining raises the film's levels against the substrate's, from where a common vacuum level puts them."}, "search": ["the learned potential PET-MAD, with D3's dispersion, relaxed 32 placings, and has a work of separation of 1.38 J/m² for this one", "CdSiAs₂ ends, before relaxing and in one cell of its face, in CdSiAs, As at 0.3 Å, CdSiAs at 2.2 Å, As at 2.4 Å", "TaAs₂ ends, before relaxing and in one cell of its face, in As₂, Ta at 0.8 Å, Ta at 1.9 Å, As₂ at 2.6 Å"], "other_endings": [], "bonding": "shortest distance across 2.51 Å (As–As, the film's atom first); contacts within 1.17 times their covalent radii and 0.7 Å of both atoms' shortest: As–As 4.4 per nm² at 2.51–2.61 Å, As–Cd 4.4 per nm² at 2.65–3.05 Å, Ta–As 2.2 per nm² at 2.71 Å, Ta–Si 2.2 per nm² at 2.74 Å", "structure": {"cell_A": [[6.871, 0.0, 0.0], [-1.804, 6.629, 0.0], [0.0, 0.0, 50.4]], "symbols": "As Cd Si As As Cd Si As As Cd Si As As Cd Si As As Cd Si As As Cd Si As As Cd Si As As Cd Si As As Cd Si As As Cd Si As As Cd Si As As As Ta Ta As As As As Ta Ta As As As As Ta Ta As As As As Ta Ta As As As As Ta Ta As As As As Ta Ta As As", "substrate_atoms": 44, "positions_from_the_learned_potential_A": [[2.68, 6.02, 7.52], [2.22, 3.59, 8.42], [6.37, 0.14, 8.47], [-0.19, 2.44, 8.02], [-0.79, 5.72, 9.9], [1.73, 6.61, 9.99], [5.93, 3.35, 10.06], [3.7, 2.6, 10.32], [0.25, 2.64, 12.01], [0.02, 0.02, 12.2], [2.5, 3.31, 12.21], [2.62, 5.67, 12.34], [3.52, 2.35, 14.1], [-0.9, 3.31, 14.27], [3.44, -0.0, 14.27], [-0.62, 5.93, 14.44], [2.82, 5.93, 16.19], [2.53, 3.31, 16.36], [0.0, -0.0, 16.36], [0.08, 2.35, 16.53], [-0.82, 5.67, 18.28], [3.44, -0.0, 18.44], [-0.9, 3.31, 18.44], [3.72, 2.62, 18.61], [0.28, 2.62, 20.36], [0.0, -0.0, 20.53], [2.53, 3.31, 20.53], [2.61, 5.67, 20.7], [3.52, 2.35, 22.45], [-0.9, 3.31, 22.62], [3.44, -0.0, 22.62], [-0.62, 5.93, 22.78], [2.84, 5.9, 24.51], [2.56, 3.27, 24.73], [6.86, 0.04, 24.67], [0.08, 2.4, 24.88], [-0.84, 5.73, 26.59], [1.68, 6.55, 26.78], [5.88, 3.4, 26.73], [3.72, 2.52, 26.97], [0.31, 2.66, 28.54], [6.65, 0.05, 28.73], [2.63, 3.11, 28.98], [2.52, 5.48, 29.06], [0.3, 3.44, 42.88], [3.59, 2.5, 42.72], [5.81, 1.31, 42.01], [1.62, 2.01, 40.95], [3.89, 0.84, 40.32], [-0.7, 3.18, 40.09], [1.36, 1.95, 38.22], [4.54, 1.0, 38.01], [5.92, 3.13, 37.4], [2.6, 0.5, 36.29], [3.99, 2.64, 35.67], [0.29, 1.67, 35.47], [2.34, 0.44, 33.59], [4.63, 2.79, 33.31], [0.06, 1.59, 32.77], [2.7, 2.29, 31.59], [4.95, 1.15, 31.07], [0.4, 3.46, 30.9], [1.2, 0.13, 42.88], [2.69, 5.81, 42.72], [4.91, 4.63, 42.01], [0.71, 5.33, 40.95], [2.99, 4.15, 40.32], [-1.6, 6.5, 40.09], [0.45, 5.26, 38.22], [3.63, 4.31, 38.01], [5.02, 6.44, 37.4], [1.7, 3.82, 36.29], [3.08, 5.95, 35.67], [-0.6, 4.99, 35.46], [1.46, 3.75, 33.57], [3.72, 6.1, 33.37], [-0.86, 4.95, 32.76], [1.79, 5.62, 31.67], [4.06, 4.41, 31.06], [1.37, 0.15, 30.81]], "relaxed_positions_A": [[2.68, 6.02, 7.52], [2.22, 3.59, 8.42], [6.37, 0.14, 8.47], [-0.19, 2.44, 8.02], [-0.79, 5.72, 9.9], [1.73, 6.61, 9.99], [5.93, 3.35, 10.06], [3.7, 2.6, 10.32], [0.25, 2.64, 12.01], [0.02, 0.02, 12.2], [2.5, 3.31, 12.21], [2.62, 5.67, 12.34], [3.52, 2.35, 14.1], [-0.9, 3.31, 14.27], [3.44, 0.0, 14.27], [-0.62, 5.93, 14.44], [2.82, 5.93, 16.19], [2.53, 3.31, 16.36], [0.0, 0.0, 16.36], [0.08, 2.35, 16.53], [-0.82, 5.67, 18.28], [3.44, 0.0, 18.44], [-0.9, 3.31, 18.44], [3.72, 2.62, 18.61], [0.28, 2.62, 20.36], [0.0, 0.0, 20.53], [2.53, 3.31, 20.53], [2.61, 5.67, 20.7], [3.52, 2.35, 22.45], [-0.9, 3.31, 22.62], [3.44, 0.0, 22.62], [-0.62, 5.93, 22.78], [2.85, 5.88, 24.5], [2.55, 3.26, 24.74], [6.87, 0.04, 24.68], [0.07, 2.39, 24.88], [-0.81, 5.72, 26.59], [1.74, 6.53, 26.8], [5.86, 3.38, 26.74], [3.71, 2.5, 26.98], [0.28, 2.69, 28.56], [6.65, 0.09, 28.69], [2.6, 3.04, 29.0], [2.56, 5.39, 29.14], [0.28, 3.46, 42.93], [3.58, 2.51, 42.78], [5.8, 1.33, 42.06], [1.61, 2.03, 41.01], [3.88, 0.86, 40.37], [-0.71, 3.2, 40.15], [1.34, 1.97, 38.28], [4.52, 1.02, 38.07], [5.91, 3.15, 37.46], [2.59, 0.52, 36.34], [3.98, 2.66, 35.73], [0.27, 1.69, 35.52], [2.33, 0.46, 33.64], [4.6, 2.77, 33.34], [0.03, 1.6, 32.81], [2.68, 2.29, 31.63], [4.95, 1.14, 30.99], [0.37, 3.47, 30.95], [1.19, 0.15, 42.93], [2.68, 5.83, 42.78], [4.9, 4.65, 42.06], [0.7, 5.34, 41.01], [2.98, 4.17, 40.37], [-1.61, 6.52, 40.15], [0.44, 5.28, 38.28], [3.62, 4.33, 38.07], [5.01, 6.46, 37.46], [1.69, 3.83, 36.34], [3.07, 5.97, 35.73], [-0.63, 5.01, 35.52], [1.44, 3.76, 33.6], [3.69, 6.12, 33.4], [-0.89, 4.97, 32.8], [1.77, 5.64, 31.72], [4.02, 4.44, 31.08], [1.3, 0.15, 30.86]], "largest_force_eV_per_A": 0.055}, "notes_on_the_results": {"warnings": ["TaAs₂ has few states at its Fermi level, which its faces, strain or doping can therefore move, and it's calculated without spin–orbit coupling."]}, "run_times": ["structure search with the learned potential PET-MAD and D3 (80 atoms): 214 s on 16 vCPUs (AMD EPYC).", "r²SCAN+rVV10 potentials and edges of a bulk crystal in our DFT code (8 atoms): 9 s on 16 vCPUs (Intel Xeon).", "HSE06 band edges of a bulk crystal in our DFT code (8 atoms): 12 s on 16 vCPUs (AMD EPYC).", "r²SCAN+rVV10 relaxation of a slab in our DFT code, 3 runs (36 to 80 atoms): 80 to 389 s each on 16 vCPUs (Intel Xeon).", "r²SCAN+rVV10 single point of a slab in our DFT code (80 atoms): 313 s on 60 vCPUs (AMD EPYC).", "r²SCAN+rVV10 single point of a slab in our DFT code, 2 runs (36 to 44 atoms): 154 to 309 s each on 16 vCPUs (Intel Xeon)."]}